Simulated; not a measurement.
{"formula": "Cs2NaYAt6", "space_group": "Fm-3m", "property": "electric field gradients and quadrupole couplings", "method": {"name": "r²SCAN+rVV10", "program": "dft", "known_error": "In our tests on 74 crystals, 83 quadrupole couplings of various elements lay typically 10% from the measured ones, and within 25% four times in five, though small ones can be far off."}, "notes": ["The gradients are for atoms at rest. Vzz is the tensor's principal value of largest size.", "Spin–orbit coupling is left out, which can move the gradients at and beside At. In our tests it moved some heavy elements' by next to nothing, and Bi's in Bi₂Se₃ by over half.", "We haven't compared a gradient at At with measurement, so the known error doesn't cover it.", "The remaining notes are on the crystal's structure and ground state.", "Nearly all the compounds of At from which the hull is built are copies of like elements' compounds, so a missing competing phase is likelier than usual.", "Spin–orbit coupling, left out unless a result names it, is strong in At. In our r²SCAN tests it raised four astatides' formation energies by 0.2 eV per At atom, lowered KAtF₄'s by as much, and narrowed the astatides' gaps by up to 0.9 eV.", "The gap in r²SCAN+rVV10 is typically 20 to 30% too narrow, by our tests.", "With spin–orbit coupling a gap in r²SCAN+rVV10 is usually too narrow, so it needn't be nearer the real one than the gap without."], "values": {"sites": {"Cs": {"Vzz_1e21_V_per_m2": 0.0}, "Na": {"Vzz_1e21_V_per_m2": 0.0}, "Y": {"Vzz_1e21_V_per_m2": 0.0}, "At": {"Vzz_1e21_V_per_m2": 31.4, "asymmetry": 0.0, "Vzz_axis": "along ⟨100⟩ (along its bonds to Na and Y)"}}}, "structure": {"cell": {"a": 12.436}, "sites": [["Cs", "8c", 0.25, 0.25, 0.25], ["Na", "4a", 0, 0, 0], ["Y", "4b", 0.5, 0.5, 0.5], ["At", "24e", 0.2522, 0, 0]], "relaxed_in": "r²SCAN+rVV10", "starting_structure": "a guess, made by putting other elements into another crystal's structure, with its cell estimated from like compounds, by learned potentials and a fit to DFT's volumes"}, "ground_state": {"method": "r²SCAN+rVV10", "program": "dft", "energy_above_hull_meV_per_atom": 24, "magnetic_order": "none"}, "notes_on_the_results": {"notes": ["Among the atoms of At, Vzz lies along 3 different directions.", "By Löwdin's projections, At's p orbital along the axis of Vzz holds 1.74 electrons, and the two across it 1.84 each on average. These counts move charge from anions to cations, so they compare only between sites with like neighbours, and to about 0.03 electron. In our tests an imbalance of under 0.2 electron followed the gradient poorly."]}, "run_times": {"this_property": ["r²SCAN+rVV10 single point with electric field gradients (10 atoms, 5×5×5 k-mesh): 31 s on 4 vCPUs (Intel Xeon).", "r²SCAN+rVV10 single point (10 atoms, 5×5×5 k-mesh): 37 s on 4 vCPUs (Intel Xeon).", "Together these used 4.5 vCPU-minutes."]}}